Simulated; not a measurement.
{"series": "Core-level shifts of the host's atoms around an interstitial guest next to a vacancy of Hf in Hf₀.₅Zr₀.₅O₂ in hafnia's polar orthorhombic form, with Hf and Zr in alternate (001) planes", "what_changes": "the guest and the charge, and with them at times the shape or the kind of site", "about": "These values are gathered from the members' own records, and the series may have further members that aren't given here. A pair of members is compared in the methods that have both. The methods disagree on it if two put it in opposite orders, each by more than any stated margin, and it's otherwise too close to tell if one is within that margin. Signs are counted likewise. A percentage is null where the mean size is within the margin. Agreement between methods doesn't show that they're right.", "quantities": [{"quantity": "the O 1s shift of any O that is bonded to H, or else of the defect's own O, or else of the one whose bonds it changes most, or if our count of bonds finds none, of the one within 5.5 Å that has the largest initial-state shift, against its own site in the perfect crystal (or, if it's on none, the mean of the sites), in eV", "methods_and_checks": ["Each is a ΔSCF shift in VASP, with a whole core hole, on r²SCAN's structure in a cell of 144 sites, and is positive for a higher binding energy. A small v is a vacancy. This method missed its lab check: r²SCAN's shifts of hosts' atoms were a mean 56% off those measured for the same bonds at surfaces, at interfaces and in films, mostly too large at charged defects and too small at neutral ones, and its shifts of guests were 89% off. That of Si–H in silicon had the wrong sign, and no metal's line was checked."], "members": [{"member": "v_Hf–H_i(-1)", "note": "The O is on or near a site of its own, 1.0 Å from the nearest part of the defect, and has 1 H at 0.98 Å and 2 Zr at 2.09 to 2.17 Å. Another O's initial-state shift in r²SCAN is the other way, -0.81 eV against this one's +0.52.", "r²SCAN": 1.22, "HSE06": 1.21, "PBEsol": 1.09}, {"member": "v_Hf–H_i(-3)", "note": "The O is on or near a site of its own, 1.0 Å from the nearest part of the defect, and has 1 H at 0.97 Å, 1 Hf at 2.14 Å and 1 Zr at 2.18 Å. Another O shifts the other way, by -1.15 eV in r²SCAN.", "r²SCAN": 1.0, "HSE06": 0.98, "PBEsol": 0.88}], "agreement": {"margin": 0.1, "all methods": {"on_each_member's_sign": {"agree": 2, "disagree": 0}, "on_each_pair's_order": {"agree": 1, "disagree": 0}}, "HSE06 against r²SCAN": {"on_each_member's_sign": {"agree": 2, "disagree": 0}, "on_each_pair's_order": {"agree": 1, "disagree": 0}, "mean_difference": -0.015, "mean_absolute_difference_as_percent_of_the_mean_size": 1.4, "mean_absolute_difference_in_changes_between_members_as_percent_of_their_mean_size": 4.5}, "PBEsol against r²SCAN": {"on_each_member's_sign": {"agree": 2, "disagree": 0}, "on_each_pair's_order": {"agree": 1, "disagree": 0}, "mean_difference": -0.125, "mean_absolute_difference_as_percent_of_the_mean_size": 11.3, "mean_absolute_difference_in_changes_between_members_as_percent_of_their_mean_size": 4.5}}}]}